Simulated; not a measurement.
{"property": "nucleation of a metal on a surface: a small cluster, flat against heaped", "metal": "W", "atoms": 2, "substrate": "Al(111)", "series": ["W clusters on Al(111), by the number of atoms", "Clusters of 2 atoms on Al(111), by the metal", "Clusters of 2 W atoms, by the substrate"], "slab": "The slab was cut from the bulk crystal, and its lowest 32 atoms are held. Its cell has 64 atoms.", "method": "Plane-wave PAW DFT, with a dipole correction, a 3×3 k-mesh and 0.15 eV of Gaussian smearing, from which the energies are extrapolated to none. r²SCAN+rVV10 (cutoff 450 eV) chose the structures. RPBE (420 eV) and PBEsol (420 eV) relaxed those again wherever they give a value, with no wider search. Each of these has its own lattice constant. In the DFT code each final energy had a search for lower electronic states with collinear spins, which doesn't try every magnetic order. There is no spin–orbit, zero-point or thermal term, and no vibrations were calculated. The free atom is in each method's lowest state, which needn't be the real atom's.", "search": "The learned potentials PET-MAD-S v1.6.0 and PET-OMat-S v1.0.0 (with D3) relaxed 200 random, grown and altered starts, and any that split or came within 4.3 Å of its periodic image was dropped. r²SCAN+rVV10 at 450 eV on a 2×2 k-mesh shifted off Γ began to relax 4 of their low structures, and went on with 2, of which 2 had the full settings. A potential also chose some of the relaxations' steps, but every structure here ends on DFT's own forces (at most 0.06 eV/Å, or 0.08 in the other relaxed methods).", "definitions": "A cluster is heaped if an atom sits on top of others, or stands over 1.2 Å above one and clearly further from the slab, so an upright one counts. Any other is called flat, and can be tilted, puckered or even three-dimensional. Either may be a saddle. One under which a bond of the slab has parted counts apart, as reacted. Reactions, alloying and defects weren't searched for. But for their difference, the energies are of the lower of flat and heaped, and a positive binding is a gain.", "known_errors": "This method missed our own marks against measurements. In r²SCAN+rVV10, dimers' binding on metals had a median error of 47% (0.09 eV; always guessing the measured median gives 34%), too strong in 6 of 14, with the right sign in 10 of 11 changes over 0.1 eV. Lone atoms' binding, nearly all on metals, had a median error of 26% (0.53 eV; always guessing the measured median gives 15%), too strong in 21 of 26, with the right sign in 48 of 62 changes over 0.1 eV. Whether the flat cluster of six is the lower gave the observed wetting in 50 of 59 pairs, and wrongly said 'wets' in 9 and 'does not wet' in 0, while guessing that metals alone are wetted gets 50. No nitride, silica or passivated face was among these. A search of twice the effort from another seed, on 25 random pairs of this sort, ended over 0.1 eV lower for 8 of 129 structures and as much higher for 1 (by at most 1.2 eV, or 11% of that one's binding against free atoms). It found 6 forms that the first hadn't, and missed 3. With a denser mesh (and a metal one layer thicker) or a wider sheet, the binding per atom of 12 clusters of four against free atoms moved by at most 0.09 eV (2%). Heaped less flat moved by at most 0.11 eV (10% of its mean size), but for one case whose new search missed the lowest heap, by 2.0 eV.", "doubts": ["Some of these results are doubtful; see the notes after them."], "energies_eV": {"binding per atom, against lone adatoms": {"r²SCAN+rVV10": 1.36, "RPBE": 1.25, "PBEsol": 1.37}, "binding of the last atom, against a lone adatom": {"r²SCAN+rVV10": 2.71, "RPBE": 2.5, "PBEsol": 2.75}, "energy per atom over the bulk metal": {"r²SCAN+rVV10": 3.34, "RPBE": 2.79, "PBEsol": 3.11}, "binding per atom, against free atoms": {"r²SCAN+rVV10": 5.01, "RPBE": 4.87, "PBEsol": 6.04}}, "agreement_on_the_sign": {"binding per atom, against lone adatoms": "all 3 methods agree"}, "forms_not_found": {"flat": "Of the flat structures that r²SCAN+rVV10 followed, 2 reacted with the surface.", "heaped": "The potentials' search gave no heaped structure, so DFT tried none."}, "structures_in_r²SCAN+rVV10": {"surface_cell_ang": [[11.28, 0.0], [5.64, 9.77]], "reacted": {"shape": "a line", "distances_between_neighbours_ang": [2.32], "each_atom's_nearest_in_the_slab_ang": ["Al 2.55, Al 2.63, Al 2.67, Al 2.74, Al 2.77", "Al 2.51, Al 2.63, Al 2.65, Al 2.71, Al 2.76"], "heights_over_the_clean_slab's_highest_atom_but_H_ang": [1.82, 1.78], "slab_bonds_parted": {"Al–Al": 4}, "largest_move_of_a_slab_atom_but_H_ang": 1.31, "atoms'_Hirshfeld_moments_muB": [0.4, -0.4], "moment_of_the_cell_muB": 0.1, "work_function_eV": 4.1, "binding_within_the_cluster_lifted_off_and_frozen_eV": 3.44, "binding_of_that_frozen_cluster_to_the_slab_eV": 6.57, "distance_to_its_periodic_image_ang": 9.3, "atoms_from_its_middle_ang": ["W -1.01 0.56 0.02", "W 1.01 -0.56 -0.02"], "nearest_slab_atoms_ang": ["Al 0.04 0.05 -2.25", "Al -2.79 -0.01 -1.84", "Al 1.49 -2.45 -1.79", "Al 2.90 0.10 -1.76", "Al -1.33 2.50 -1.78", "Al 1.18 2.08 -0.60", "Al -1.15 -2.09 -0.78"]}}, "lone_adatom": {"binding_against_the_free_atom_eV": {"r²SCAN+rVV10": 3.65, "RPBE": 3.62, "PBEsol": 4.66}, "in_r²SCAN+rVV10": {"each_atom's_nearest_in_the_slab_ang": ["Al 2.45, Al 2.45, Al 2.62, Al 2.71"], "heights_over_the_clean_slab's_highest_atom_but_H_ang": [1.68], "largest_move_of_a_slab_atom_but_H_ang": 0.4, "atoms'_Hirshfeld_moments_muB": [1.8], "moment_of_the_cell_muB": 1.8, "work_function_eV": 3.94}}, "free_atom's_unpaired_electrons": {"r²SCAN+rVV10": 6.0, "RPBE": 6.0, "PBEsol": 6.0}, "bulk_metal_cohesive_energy_eV": {"r²SCAN+rVV10": 8.35, "RPBE": 7.65, "PBEsol": 9.14}, "clean_slab_in_r²SCAN+rVV10": {"work_function_eV": 4.14}, "notes_on_the_results": {"doubts": ["No structure on an intact surface was found with 2 W, so the energies use the reacted one, and include its reaction."]}, "run_times": ["search for a cluster's structures on the learned potential PET-MAD-S v1.6.0, 2 runs (65 to 66 atoms): 138 to 516 s each on 8 vCPUs (AMD EPYC, Intel Xeon).", "search for a cluster's structures on the learned potential PET-OMat-S v1.0.0, 2 runs (65 to 66 atoms): 86 to 218 s each on 8 vCPUs (Intel Xeon).", "r²SCAN+rVV10 points of a first look at a cluster (first steps chosen on PET-MAD-S v1.6.0, corrected to them), in the DFT code, 5 runs (65 to 66 atoms): 121 to 340 s each on 8 vCPUs (AMD EPYC 9755).", "r²SCAN+rVV10 points of a first look at a cluster (first steps chosen on PET-OMat-S v1.0.0, corrected to them), in the DFT code, 5 runs (65 to 66 atoms): 92 to 327 s each on 8 vCPUs (AMD EPYC 9755, Intel Xeon).", "r²SCAN+rVV10 points that relax a cluster, with the search for lower states (first steps chosen on PET-OMat-S v1.0.0, corrected to them), in the DFT code, 3 runs (65 to 66 atoms): 175 to 551 s each on 16 vCPUs (AMD EPYC).", "r²SCAN+rVV10 points that relax a cluster, with the search for lower states (first steps chosen on PET-MAD-S v1.6.0, corrected to them), in the DFT code (66 atoms): 825 s on 16 vCPUs (Intel Xeon).", "RPBE points that relax a cluster, with the search for lower states (first steps chosen on PET-MAD-S v1.6.0, corrected to them), in the DFT code (66 atoms): 150 s on 16 vCPUs (AMD EPYC).", "PBEsol points that relax a cluster, with the search for lower states (first steps chosen on PET-MAD-S v1.6.0, corrected to them), in the DFT code (66 atoms): 174 s on 16 vCPUs (Intel Xeon 6975P-C).", "r²SCAN+rVV10 single points of a cluster lifted off its slab, with the search for lower states, in the DFT code (2 atoms): 191 s on 8 vCPUs (AMD EPYC 9755).", "r²SCAN+rVV10 relaxation of a bulk metal in the DFT code, 2 runs (1 atoms): 7 to 9 s each on 8 vCPUs (AMD EPYC).", "r²SCAN+rVV10 relaxation of a clean slab (64 atoms): 83 s on 16 vCPUs (AMD EPYC).", "test of whether clusters break a slab's bonds, on the learned potential PET-MAD-S v1.6.0 (68 atoms): 170 s on 4 vCPUs (Intel Xeon).", "test of whether clusters break a slab's bonds, on the learned potential PET-OMat-S v1.0.0 (68 atoms): 88 s on 4 vCPUs (Intel Xeon).", "RPBE relaxation of a bulk metal in the DFT code, 2 runs (1 atoms): 6 to 7 s each on 8 vCPUs (AMD EPYC).", "RPBE relaxation of a clean slab, 2 runs (64 atoms): 8 to 51 s each on 16 vCPUs (AMD EPYC).", "RPBE points that relax a cluster, with the search for lower states (first steps chosen on PET-OMat-S v1.0.0, corrected to them), in the DFT code (65 atoms): 151 s on 16 vCPUs (Intel Xeon).", "PBEsol relaxation of a bulk metal in the DFT code, 2 runs (1 atoms): 5 to 8 s each on 8 vCPUs (AMD EPYC).", "PBEsol relaxation of a clean slab, 2 runs (64 atoms): 7 to 42 s each on 16 vCPUs (AMD EPYC).", "PBEsol points that relax a cluster, with the search for lower states (first steps chosen on PET-OMat-S v1.0.0, corrected to them), in the DFT code (65 atoms): 112 s on 16 vCPUs (AMD EPYC).", "r²SCAN+rVV10 single point of a clean slab, with the search for lower states, in the DFT code (64 atoms): 96 s on 16 vCPUs (AMD EPYC).", "r²SCAN+rVV10 states of a free atom in the DFT code (1 atoms): 31 s on 8 vCPUs (AMD EPYC).", "RPBE single point of a clean slab, with the search for lower states, in the DFT code (64 atoms): 65 s on 16 vCPUs (AMD EPYC).", "RPBE states of a free atom in the DFT code (1 atoms): 13 s on 8 vCPUs (AMD EPYC).", "PBEsol single point of a clean slab, with the search for lower states, in the DFT code (64 atoms): 65 s on 16 vCPUs (AMD EPYC).", "PBEsol states of a free atom in the DFT code (1 atoms): 13 s on 8 vCPUs (AMD EPYC)."]}